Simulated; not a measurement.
{"property": "local vibrational modes of a defect", "host": "β-Si₃N₄", "formula": "Si3N4", "defect": "C on a site of N paired with an interstitial O", "symbol": "C_N–O_i", "charge": "0", "space_group_of_the_host": "P6_3/m", "series": ["Local modes of C on a site of N paired with another defect, in β-Si₃N₄", "Local modes of C_N–O_i in β-Si₃N₄, by charge", "Local modes of C_N–O_i(0) across hosts"], "method": "Every value is calculated by DFT, and not measured, in the plane-wave PAW program VASP 6.6.1, and is in the meta-GGA r²SCAN unless it's under another method's name. The cell has 84 sites, on the lattice of r²SCAN in our DFT code, with one mean-value k-point, a cutoff of 500 eV and the PAW files C_GW_new, N_GW_new, O_GW_new and Si. Each run began with a rough one in PBEsol. The form and spin that it starts from were the lowest at this charge in HSE06, in a search of many sites, shapes and spins in our DFT code, on an earlier build, in which this charge is stable for some Fermi levels. That leaves out states whose carrier spreads into the host's bands. Such a search misses a lower form in about 4% of cases. r²SCAN relaxed that start, and moved each light atom (C#2 and O#1) by ±0.02 Å along three axes. The other force constants began as the perfect supercell's in r²SCAN, with guessed springs for new bonds. Those that a local mode needs were then calculated, by further moves along it, until at least 95% of it lay along calculated moves. That analysis is by our own code. To compare methods, the screened hybrid HSE06 and the GGAs PBEsol and RPBE were each set to relax the defect in that cell, and to move one light atom there along its stiffest axis. All keep that one lattice. Each method's own would change its values. There is no dispersion term, spin–orbit coupling, temperature or zero-point expansion of the lattice.", "lab_check": "For modes of heavier atoms, r²SCAN passed a check against 45 measured lines in semiconductors, with none in an oxide. It found no mode for one. Its harmonic values of the rest were 2.0% off on average and 9% at worst, and its changes between defects in one host were 8% off, with the right sign in 269 of the 270 that were over 3%. HSE06 was about 2% off, and PBEsol and RPBE 3 to 4% too low. Over both H and heavier atoms, 45 isotope shifts were 4.6% off. Most of the measured lines were read in abstracts, reviews and tables, and no mode in a gap of the host's bands was among them.", "known_error": "In 95 defects in oxides, nitrides and other crystals with wide gaps, a cell of about twice this size changed local modes by 0.5% on average and 2.6% at most, but for one that relaxed otherwise. A 2×2×2 k-mesh changed those of about 120 defects by 0.2% on average and 3% at most. Harder PAW files at 950 eV changed 115 defects' modes by 0.5% on average and 7% at most. Moving every atom changed three defects' by at most 0.2%. A mode near a band's edge can count as local in one cell and not in another, and one can be missed if it's weakly localised, above all in a gap, or if it lies mostly on a displaced neighbour. Under 1,000 cm⁻¹ HSE06's values, which come from its forces, are now and then rough. ", "definitions": "A local mode here lies outside the perfect crystal's phonon bands (over 1% above their top, or in a gap and 2.5% clear of them), and has at least 30% of its kinetic energy on the light atoms and their neighbours. The defect's other atoms may have modes of their own, which are given apart, and only where they were calculated and lie over 2% above the bands. The point group is that of the atoms within about 3 Å of the defect, to 0.05 Å. Modes that it makes degenerate are given as one, at their mean, since the cell's shape and its k-points can split them, and can lower the point group too. Wavenumbers are harmonic unless they're called anharmonic, and are for each element's commonest isotope. Whether a mode shows in infrared absorption or Raman scattering isn't calculated. A light atom's force constants and own wavenumbers are with every other atom held, along its three principal axes, and aren't lines of a spectrum. Its quartiles are those of the wavenumbers among which its kinetic energy along that axis is shared once all atoms move. Inside the host's bands these are rough, since they rest mostly on the perfect crystal's force constants, and are no sharp lines. A small v is a vacancy.", "notes": ["In the search this charge was stable over less than 0.15 eV of Fermi levels in HSE06, so it may not occur in equilibrium."], "structure_in_r²SCAN": {"shape": "One O lies between the sites, with 1 C at 1.38 Å, 4 Si at 2.39 to 2.55 Å and 6 N at 2.61 to 2.94 Å. One C lies 0.34 Å from a 3-fold site of N, with 1 O at 1.38 Å and 3 Si at 1.85 to 1.88 Å. Those two atoms are 1.38 Å apart.", "point_group": "Cs", "atoms_Å": {"O#1": "0.000 0.000 0.000", "C#2": "-1.378 0.018 0.010", "Si#3": "-1.542 -1.821 0.007", "Si#4": "-1.729 1.070 -1.511", "Si#5": "-1.726 1.074 1.529", "Si#6": "0.467 2.506 0.009", "N#7": "-0.359 2.116 -1.480", "N#8": "-0.358 2.119 1.496", "N#9": "-0.708 -2.231 1.478", "N#10": "-0.715 -2.237 -1.465", "N#11": "2.080 1.866 0.011", "N#12": "1.720 -2.378 0.010"}, "largest_force_left_eV/Å": 0.005}, "electrons_in_r²SCAN": {"net_spin_μB": 1, "moments_in_the_atoms'_spheres_μB": {"O#1": 0.56, "C#2": 0.07}, "least_gap_within_one_spin_at_the_k_point_eV": 1.0, "energies_of_other_net_spins_above_it_unrelaxed_eV": {"3 μB": 5.21}}, "top_of_the_host's_phonon_bands_in_r²SCAN": "1121 cm⁻¹, from the force constants of a perfect cell of 168 sites. Those lack the long-range field of the longest longitudinal optical waves, which may lie higher, or in a gap. Without that field a gap among the optical bands can also close, and a mode in it then isn't listed.", "local_modes": "In r²SCAN none was found about C#2 and O#1, whose motion is shared among the host's own modes, or only weakly localised.", "light_atoms_in_r²SCAN": [{"atom": "C#2", "neighbours_Å": {"O#1": 1.378, "Si#3": 1.847, "Si#4": 1.882, "Si#5": 1.883}, "principal_axes": [{"axis": "-0.25 -0.97 0.01", "force_constant_eV/Å²": 34.1, "own_wavenumber_cm⁻¹": 880, "quartiles_cm⁻¹": [890, 940, 960]}, {"axis": "-0.97 0.25 0.01", "force_constant_eV/Å²": 27.4, "own_wavenumber_cm⁻¹": 788, "quartiles_cm⁻¹": [350, 920, 1040]}, {"axis": "0.01 0.01 1.00", "force_constant_eV/Å²": 21.1, "own_wavenumber_cm⁻¹": 692, "quartiles_cm⁻¹": [580, 750, 750]}]}, {"atom": "O#1", "neighbours_Å": {"C#2": 1.378, "Si#3": 2.387, "Si#4": 2.534, "Si#5": 2.544, "Si#6": 2.549, "N#7": 2.607, "N#8": 2.619, "N#10": 2.768, "N#9": 2.768, "N#11": 2.794, "N#12": 2.935}, "principal_axes": [{"axis": "-1.00 0.03 0.01", "force_constant_eV/Å²": 33.8, "own_wavenumber_cm⁻¹": 758, "quartiles_cm⁻¹": [320, 480, 1050]}, {"axis": "0.03 1.00 0.04", "force_constant_eV/Å²": 5.7, "own_wavenumber_cm⁻¹": 311, "quartiles_cm⁻¹": [230, 290, 330]}, {"axis": "0.00 -0.04 1.00", "force_constant_eV/Å²": 3.04, "own_wavenumber_cm⁻¹": 228, "quartiles_cm⁻¹": [180, 180, 230]}]}], "own_wavenumber_of_C#2_along_its_stiffest_axis": {"by_method_cm⁻¹": {"r²SCAN": 880, "HSE06": 885, "PBEsol": 864, "RPBE": 872}, "methods'_range_as_%_of_their_mean": 2.4}, "bonds_by_method_Å": {"O#1–C#2": {"r²SCAN": 1.378, "HSE06": 1.364, "PBEsol": 1.368, "RPBE": 1.384}}, "host_crystal": {"primitive_cell_Å": ["0.0000 0.0000 -2.9061", "3.8027 -6.5865 0.0000", "-7.6055 0.0000 0.0000"], "supercell_matrices": {"84 sites": [[2, 1, 0], [2, -1, -1], [-2, 0, -1]]}}, "run_times": ["r²SCAN relaxation, force constants and local modes, in VASP, in the small cell (85 atoms): 2,122 s on 16 vCPUs (Intel Xeon).", "HSE06 relaxation and displacements, in VASP, in the small cell (85 atoms): 1,100 s on 32 vCPUs (Intel Xeon).", "PBEsol relaxation and displacements, in VASP, in the small cell (85 atoms): 340 s on 16 vCPUs (Intel Xeon).", "RPBE relaxation and displacements, in VASP, in the small cell (85 atoms): 411 s on 16 vCPUs (AMD EPYC).", "r²SCAN single point at another spin, in VASP, in the small cell (85 atoms): 89 s on 16 vCPUs (AMD EPYC)."]}